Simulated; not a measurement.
{"formula": "Ra4Au3", "space_group": "C2/m", "property": "orbital make-up of the electronic states", "method": {"name": "r²SCAN, with Löwdin's projections of the states", "program": "our DFT code", "known_error": "In our tests on 61 crystals, our DFT code and VASP agreed within 0.05 eV on a centre and 1 point on a share nine times in ten, but another choice of orbitals often changes a share by 10 to 60% of itself, and typically moves a centre by 0.1 eV, or by 0.3 for an early metal's d and 0.7 for a metal's p."}, "notes": ["Our DFT code projects the states on free atoms' orbitals, made orthogonal by Löwdin's method, and our own script averages over energy, so counts and shares are approximate.", "A shell's centre is the mean energy of the middle 80% of its filled states, over all its element's atoms, and its marks are the means around their 10% and 90% points. Its count includes its share of the bonds, so a formally empty shell has one too.", "Energies are from the Fermi level, and states are counted down to −12 eV. A shell may have gaps between its marks, so its centre is a mean and needn't be a level. Weight in a distant band can pull a mark far out, and the centre too.", "Densities of states are of both spins, and are converged to about 5%, except beside narrow peaks and in dips. Those at the Fermi level are averaged over about 0.1 eV, so beside a steep edge they take in its tail.", "The rest of the states lies in shells that aren't named, such as most elements' outer s, or in no orbital, as between the atoms. Most metals' empty p shells aren't projected on, so their neighbours' counts and shares take in part of that weight.", "The empty d shell of Ra is projected on for the shares, and not for the counts.", "The d shell of Ra is wide enough to take in part of the neighbours' states, so its weight at the Fermi level can be too high.", "These states are calculated without spin–orbit coupling, which would split Au 5d.", "The remaining notes are on the crystal's structure and ground state.", "Nearly all the compounds of Ra from which the hull is built are copies of like elements' compounds, so a missing competing phase is likelier than usual."], "caution": "The crystal's structure or ground state is in some doubt; see the notes after the results.", "structure": {"cell": {"a": 17.734, "b": 4.893, "c": 8.399, "beta": 118.36}, "sites": [["Ra", "4i", 0.1303, 0, 0.8036], ["Ra", "4i", 0.3716, 0, 0.7127], ["Au", "2a", 0, 0, 0], ["Au", "4i", 0.255, 0, 0.2549]], "relaxed_in": "r²SCAN", "starting_structure": "a guess, made by putting other elements into another crystal's structure, with its cell estimated from like compounds, by learned potentials and a fit to DFT's volumes"}, "values": {"filled_shells": {"Au 5d": {"electrons_per_atom": 9.9, "centre_eV": -4.7, "lower_mark_eV": -4.9, "upper_mark_eV": -4.5}}, "states_at_the_fermi_level_per_eV_per_atom": 0.57, "mean_states_per_eV_per_atom_in_ranges_from_the_fermi_level": {"−1.5 to 0 eV": 0.47, "−0.3 to 0 eV": 0.48, "0 to 0.3 eV": 0.62, "0 to 1.5 eV": 1.25}, "shares_at_the_fermi_level_percent": {"Ra 6d": 60, "Au 5d": 1, "the rest": 38}, "states_at_the_fermi_level_per_eV_per_atom_of_its_element": {"Ra 6d": 0.6, "Au 5d": 0.018}}, "ground_state": {"method": "r²SCAN", "program": "our DFT code", "energy_above_hull_meV_per_atom": 8, "magnetic_order": "none"}, "notes_on_the_results": {"notes": ["Within 1.5 eV of the Fermi level the density of states, per eV and atom and averaged over about 0.1 eV, is highest (2.03) at +1.10 eV. Within 1.5 eV of the Fermi level it is lowest (0.087) at the lower end of that range.", "The remaining notes are on the crystal's structure and ground state.", "The crystal's relaxation moved far from the starting structure."]}, "run_times": {"this_property": ["Our DFT code, r²SCAN single point with density of states, 2 runs (7 atoms, 320 k-points, 1,764-point k-mesh for the density of states): 1.8 to 2.5 min each on 16 vCPUs (Intel Xeon).", "Of these, the runs added for the analysis of the shells (methods run: r²SCAN) used 41 vCPU-minutes.", "Of these, the runs added for the analysis of the Fermi level (methods run: r²SCAN) used 28 vCPU-minutes.", "A calculation may also rest on runs that weren't added for it."]}}